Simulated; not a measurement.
{"material": "Pm-3m Mg₃NF₃(100) on F-43m HfPdSn(100)", "family": "junctions of semiconductors and insulators", "design": {"substrate": "HfPdSn", "film": "Mg3NF3", "fit": 1}, "method": "One abrupt interface between two stoichiometric slabs in vacuum, at 0 K, with the film strained to the substrate. Indices are on the axes of each space group's standard setting. Each crystal was relaxed beforehand in r²SCAN+rVV10 in VASP. The learned potential PET-MAD ranked its faces and endings, and with D3 chose the arrangement, and but for magnetic metals and some other magnets set the film's thinning and inner displacements and each slab's far face, which DFT holds as they are. r²SCAN+rVV10 in our DFT code (PAW, 480 eV, dipole correction) relaxed up to 6 Å on each side of the interface, and the same atoms of each slab alone, for up to three pairs of endings. The values are those of the pair with the highest work of separation less the cost of its two cuts, which is the potential's less what the bare slabs gain in DFT. Band edges are those of the unstrained bulk crystals in HSE06, plus any spin–orbit shift from r²SCAN in VASP, lined up by the atoms' potentials in each slab's middle, and followed to the interface along any field there.", "check_against_measurements": {"summary": "The valence offsets were compared with published measurements on 103 pairs, whatever face was measured, and the conduction offsets on 40, many of them derived from measured gaps. They were 0.91 and 0.93 eV off (root mean square). Half of the valence offsets were within 0.38 eV, but 19 missed by over 1 eV, and the worst by 3.9 eV. Sorted afterwards, those with a face that is said to be made neutral by a partly filled plane, or with a warning of a field, did no better than predicting no change, and those with a gap of over 6 eV were about 1.2 eV off. The work and the dipole are unchecked. About a fifth of the library was added after this comparison: most of its magnets, ordered alloys and semimetals, every crystal of over 24 atoms, and those with Pr, Nd or a noble gas.", "properties": {"valence offset": {"bar": "missed, with a mean error in a change of 0.92 eV, against a bar of 0.35 and 1.76 for predicting no change", "least_change_taken_as_resolved": "0.95 eV"}, "conduction offset": {"bar": "missed, with a mean error in a change of 0.70 eV, against a bar of 0.35 and 1.42 for predicting no change", "least_change_taken_as_resolved": "0.95 eV"}}}, "known_limit": "Our DFT code often warns that a k-mesh, which is shifted off Γ, lacks the crystal's symmetry. For 107 bulk crystals with that warning, the HSE06 gaps were within 0.1 eV of VASP's. Its effect on the slabs is untested.", "warnings": ["Nothing tests how far the two crystals would react in time, or whether this interface could be grown. Other faces, endings or oxygen contents can give very different values."], "caution": "Some of these results are doubtful; see the notes after them.", "substrate": {"formula": "HfPdSn", "space_group": "F-43m", "lattice_lengths_A": [6.301, 6.301, 6.301], "face": "(100)", "cells_in_the_ending": 2, "outer_planes_before_relaxing": "Pd, Hf₂Sn₂ at 1.6 Å", "on_the_relaxed_bare_face": "each element's outermost atom lies at a depth of 0.0 Å for Pd, 1.2 Å for Sn and 1.4 Å for Hf", "hse06_gap_eV": 0.58, "r2scan_rvv10_gap_without_spin_orbit_coupling_eV": 0.48, "spin_orbit_coupling_included": true, "bare_ionisation_energy_eV": 4.46, "bare_electron_affinity_eV": 3.88}, "film": {"formula": "Mg3NF3", "space_group": "Pm-3m", "lattice_lengths_A": [4.181, 4.181, 4.181], "face": "(100)", "cells_in_the_ending": 1, "outer_planes_before_relaxing": "Mg₂NF, MgF₂ at 2.1 Å", "on_the_relaxed_bare_face": "each element's outermost atom lies at a depth of 0.0 Å for F, 0.4 Å for Mg and 0.5 Å for N", "note": "The lattice lengths are the unstrained crystal's, and the bare levels the strained film's.", "hse06_gap_eV": 5.48, "r2scan_rvv10_gap_without_spin_orbit_coupling_eV": 4.52, "spin_orbit_coupling_included": false, "bare_ionisation_energy_eV": 5.43, "bare_electron_affinity_eV": -0.05}, "fit": "5 cells of Mg₃NF₃(100) on 4 of HfPdSn(100), with [02-1] along [01-1], in 79.4 Å² and 259 atoms; the film is strained by −4.7% and −4.7% in the plane and +2.8% along its normal", "values": {"valence_offset_eV": -2.37, "conduction_offset_eV": 2.53, "work_of_separation_J_per_m2": 1.04, "shortest_distance_across_A": 2.07, "interface_dipole_eV": -1.39, "alignment": "straddling (type I), with the lower conduction edge in HfPdSn and the higher valence edge in HfPdSn"}, "standard_errors": {}, "definitions": {"valence_offset_eV": "The film's valence edge less the substrate's.", "conduction_offset_eV": "The film's conduction edge less the substrate's.", "work_of_separation_J_per_m2": "The energy to part the interface into two relaxed slabs, with the film still strained.", "shortest_distance_across_A": "The shortest distance between an atom of the substrate and one of the film.", "interface_dipole_eV": "How far joining raises the film's levels against the substrate's, from where a common vacuum level puts them."}, "search": ["the learned potential PET-MAD, with D3's dispersion, relaxed 32 placings of 2 pairs of endings, and has a work of separation of 1.22 J/m² for this one", "HfPdSn(100) is made neutral by a partly filled outer plane, and ends, before relaxing and in 2 cells of its face, in Pd, Hf₂Sn₂ at 1.6 Å", "Mg₃NF₃ ends, before relaxing and in one cell of its face, in Mg₂NF, MgF₂ at 2.1 Å"], "other_endings": ["in the same DFT with Mg₃NF₃ ending in MgF₂, Mg₂NF at 2.1 Å, which ranks 0.48 J/m² behind: valence offset −2.30 eV, conduction offset +2.60 eV, dipole −1.26 eV and work of separation 0.56 J/m², with a bare ionisation energy of 5.49 eV for Mg₃NF₃ and F–Hf nearest across (its joined cell's furthest atom, of F, moved 1.73 Å; less sure, for states deep in a bare slab's gap, a rearranged joined cell and the start of a reaction or of mixing)"], "bonding": "shortest distance across 2.07 Å (N–Hf, the film's atom first); contacts within 1.17 times their covalent radii and 0.7 Å of both atoms' shortest: N–Hf 1.3 per nm² at 2.07 Å, N–Pd 1.3 per nm² at 2.26 Å, F–Hf 1.3 per nm² at 2.30 Å, Mg–Pd 7.6 per nm² at 2.76–3.01 Å, Mg–Sn 5.0 per nm² at 3.00–3.11 Å, Mg–Hf 1.3 per nm² at 3.59 Å", "structure": {"cell_A": [[0.0, 8.911, 0.0], [-8.911, 0.0, 0.0], [0.0, 0.0, 57.6]], "symbols": "Pd Hf Sn Hf Sn Pd Pd Hf Sn Hf Sn Pd Pd Hf Sn Hf Sn Pd Pd Hf Sn Hf Sn Pd Pd Hf Sn Hf Sn Pd Pd Hf Sn Hf Sn Pd Pd Hf Sn Hf Sn Pd Pd Hf Sn Hf Sn Pd Pd Hf Sn Hf Sn Pd Pd Hf Sn Hf Sn Pd Pd Hf Sn Hf Sn Pd Pd Hf Sn Hf Sn Pd Pd Hf Sn Hf Sn Pd Pd Hf Sn Hf Sn Pd Mg F F Mg Mg N F Mg F F Mg Mg N F Mg F F Mg Mg N F Mg F F Mg Mg N F Mg F F Mg Mg N F Mg F F Mg Mg N F Mg F F Mg Mg N F Mg F F Mg Mg N F Mg F F Mg Mg N F Mg F F Mg Mg N F Mg F F Mg Mg N F Mg F F Mg Mg N F Mg F F Mg Mg N F Mg F F Mg Mg N F Mg F F Mg Mg N F Mg F F Mg Mg N F Mg F F Mg Mg N F Mg F F Mg Mg N F Mg F F Mg Mg N F Mg F F Mg Mg N F Mg F F Mg Mg N F Mg F F Mg Mg N F Mg F F Mg Mg N F Mg F F Mg Mg N F Mg F F Mg Mg N F", "substrate_atoms": 84, "positions_from_the_learned_potential_A": [[-2.22, 4.45, 7.23], [-4.47, 4.46, 8.6], [-6.68, 6.5, 8.38], [-8.9, 4.46, 8.6], [-6.68, 2.4, 8.37], [-8.91, 6.68, 10.12], [-8.91, 2.23, 10.12], [-6.68, 2.23, 11.67], [-0.0, 4.46, 11.69], [-2.23, 2.22, 11.67], [-8.91, 0.0, 11.68], [-2.23, 4.46, 13.24], [-6.68, 4.46, 13.24], [-4.46, 4.46, 14.82], [-2.23, 2.23, 14.82], [0.0, 4.46, 14.82], [-6.68, 2.23, 14.82], [0.0, 6.68, 16.39], [0.0, 2.23, 16.39], [-6.68, 2.23, 17.97], [-0.0, 4.46, 17.97], [-6.68, 6.68, 17.97], [-4.46, 4.46, 17.97], [-2.23, 4.46, 19.54], [-6.68, 4.46, 19.54], [-4.46, 4.46, 21.12], [-2.23, 2.23, 21.12], [0.0, 4.46, 21.12], [-2.23, 6.68, 21.12], [-0.0, 6.68, 22.69], [-0.0, 2.23, 22.69], [-2.23, 6.71, 24.26], [-0.01, 4.45, 24.25], [-2.24, 2.22, 24.25], [-8.9, 0.0, 24.27], [-2.21, 4.49, 25.81], [-6.72, 4.43, 25.8], [-0.0, 8.83, 27.39], [-6.81, 6.67, 27.38], [-0.01, 4.54, 27.43], [-6.72, 2.23, 27.46], [-0.13, 2.1, 28.79], [-6.68, 8.91, 7.23], [-0.01, 0.0, 8.6], [-2.23, 2.05, 8.38], [-4.44, 0.0, 8.6], [-2.23, 6.86, 8.37], [-4.46, 2.23, 10.12], [-4.45, 6.68, 10.12], [-2.23, 6.69, 11.67], [-4.46, 0.0, 11.69], [-6.68, 6.68, 11.67], [-4.45, 4.46, 11.68], [-6.68, 8.91, 13.24], [-2.23, 8.91, 13.24], [0.0, 0.0, 14.82], [-6.68, 6.68, 14.82], [-4.46, 0.0, 14.82], [-2.23, 6.68, 14.82], [-4.46, 2.23, 16.39], [-4.46, 6.68, 16.39], [-2.23, 6.68, 17.97], [-4.46, 8.91, 17.97], [-2.23, 2.23, 17.97], [-0.0, 8.91, 17.97], [-6.68, 8.91, 19.54], [-2.23, 8.91, 19.54], [0.0, 0.0, 21.12], [-6.68, 6.68, 21.12], [-4.46, 0.0, 21.12], [-6.68, 2.23, 21.12], [-4.46, 2.23, 22.69], [-4.46, 6.68, 22.69], [-6.67, 2.19, 24.27], [-4.46, 8.91, 24.31], [-6.68, 6.7, 24.27], [-4.46, 4.46, 24.24], [-6.67, 0.01, 25.88], [-2.22, 0.0, 25.85], [-4.5, 4.27, 27.26], [-2.32, 2.27, 27.32], [-4.43, 0.22, 27.85], [-2.14, 6.71, 27.44], [-4.51, 6.42, 28.61], [-0.67, 2.22, 50.3], [-2.46, 1.33, 50.37], [-1.56, 4.0, 50.37], [-1.56, 4.0, 48.22], [-2.45, 1.33, 48.22], [-0.67, 2.22, 48.19], [-3.35, 3.11, 48.17], [-0.67, 2.22, 46.05], [-2.45, 1.33, 46.05], [-1.56, 4.0, 46.05], [-1.56, 4.0, 43.9], [-2.45, 1.33, 43.9], [-0.67, 2.22, 43.9], [-3.34, 3.11, 43.9], [-0.67, 2.22, 41.75], [-2.45, 1.33, 41.75], [-1.56, 4.0, 41.75], [-1.56, 4.0, 39.6], [-2.45, 1.33, 39.6], [-0.67, 2.22, 39.6], [-3.34, 3.11, 39.6], [-0.67, 2.22, 37.46], [-2.45, 1.33, 37.46], [-1.56, 4.0, 37.46], [-1.56, 4.01, 35.29], [-2.45, 1.33, 35.32], [-0.67, 2.22, 35.28], [-3.34, 3.11, 35.33], [-0.75, 2.18, 33.14], [-2.52, 1.33, 33.17], [-1.56, 4.0, 33.09], [-1.61, 3.98, 30.94], [-2.4, 1.35, 30.19], [-0.65, 2.22, 30.99], [-3.4, 2.98, 30.78], [-6.02, 4.0, 50.3], [-7.8, 3.11, 50.37], [-6.91, 5.79, 50.37], [-6.91, 5.78, 48.22], [-7.8, 3.11, 48.22], [-6.02, 4.0, 48.19], [-8.69, 4.89, 48.17], [-6.02, 4.0, 46.05], [-7.8, 3.11, 46.05], [-6.91, 5.78, 46.05], [-6.91, 5.79, 43.9], [-7.8, 3.11, 43.9], [-6.02, 4.0, 43.9], [-8.69, 4.89, 43.9], [-6.02, 4.0, 41.75], [-7.8, 3.11, 41.75], [-6.91, 5.79, 41.75], [-6.91, 5.79, 39.6], [-7.8, 3.11, 39.6], [-6.02, 4.0, 39.6], [-8.69, 4.89, 39.6], [-6.02, 4.0, 37.46], [-7.8, 3.11, 37.46], [-6.91, 5.79, 37.46], [-6.91, 5.78, 35.28], [-7.8, 3.11, 35.29], [-6.02, 4.0, 35.31], [-8.7, 4.89, 35.34], [-6.01, 3.99, 33.11], [-7.82, 3.09, 33.11], [-6.9, 5.74, 33.25], [-6.87, 5.77, 30.32], [-7.73, 3.03, 31.06], [-6.04, 4.04, 30.93], [-8.78, 4.87, 29.71], [-7.8, 7.57, 50.3], [-0.67, 6.67, 50.37], [-8.69, 0.44, 50.37], [-8.69, 0.44, 48.22], [-0.67, 6.68, 48.22], [-7.8, 7.57, 48.19], [-1.56, 8.46, 48.17], [-7.8, 7.57, 46.05], [-0.67, 6.68, 46.05], [-8.69, 0.44, 46.05], [-8.69, 0.44, 43.9], [-0.67, 6.68, 43.9], [-7.8, 7.57, 43.9], [-1.56, 8.46, 43.9], [-7.8, 7.57, 41.75], [-0.67, 6.68, 41.75], [-8.69, 0.44, 41.75], [-8.69, 0.44, 39.6], [-0.67, 6.68, 39.6], [-7.8, 7.57, 39.6], [-1.56, 8.46, 39.6], [-7.8, 7.57, 37.46], [-0.67, 6.68, 37.46], [-8.69, 0.44, 37.46], [-8.68, 0.43, 35.26], [-0.66, 6.68, 35.29], [-7.78, 7.57, 35.3], [-1.57, 8.46, 35.33], [-7.79, 7.44, 33.04], [-0.66, 6.69, 33.27], [-8.7, 0.4, 33.09], [-8.72, 0.36, 31.06], [-0.74, 6.68, 30.24], [-7.88, 7.47, 30.87], [-1.67, 8.53, 30.82], [-4.24, 0.44, 50.3], [-6.02, 8.46, 50.37], [-5.13, 2.22, 50.37], [-5.13, 2.22, 48.22], [-6.02, 8.46, 48.22], [-4.24, 0.44, 48.19], [-6.91, 1.33, 48.17], [-4.23, 0.44, 46.05], [-6.02, 8.46, 46.05], [-5.13, 2.22, 46.05], [-5.12, 2.22, 43.9], [-6.02, 8.46, 43.9], [-4.23, 0.44, 43.9], [-6.91, 1.33, 43.9], [-4.23, 0.44, 41.75], [-6.02, 8.46, 41.75], [-5.12, 2.22, 41.75], [-5.12, 2.22, 39.6], [-6.02, 8.46, 39.6], [-4.23, 0.44, 39.6], [-6.91, 1.33, 39.6], [-4.23, 0.44, 37.46], [-6.02, 8.46, 37.46], [-5.12, 2.22, 37.46], [-5.13, 2.23, 35.31], [-6.03, 8.45, 35.35], [-4.24, 0.43, 35.34], [-6.91, 1.33, 35.3], [-4.26, 0.5, 33.3], [-5.97, 8.51, 32.93], [-5.11, 2.21, 33.2], [-5.22, 2.33, 30.15], [-6.08, 8.41, 30.79], [-4.31, 0.33, 29.9], [-6.79, 1.29, 31.05], [-2.46, 5.78, 50.3], [-4.24, 4.89, 50.37], [-3.35, 7.57, 50.37], [-3.35, 7.57, 48.22], [-4.24, 4.89, 48.22], [-2.45, 5.78, 48.19], [-5.13, 6.68, 48.17], [-2.45, 5.78, 46.05], [-4.24, 4.89, 46.05], [-3.34, 7.57, 46.05], [-3.34, 7.57, 43.9], [-4.23, 4.89, 43.9], [-2.45, 5.79, 43.9], [-5.12, 6.68, 43.9], [-2.45, 5.79, 41.75], [-4.23, 4.89, 41.75], [-3.34, 7.57, 41.75], [-3.34, 7.57, 39.6], [-4.23, 4.89, 39.6], [-2.45, 5.79, 39.6], [-5.12, 6.68, 39.6], [-2.45, 5.79, 37.46], [-4.23, 4.89, 37.46], [-3.34, 7.57, 37.46], [-3.34, 7.57, 35.36], [-4.23, 4.89, 35.27], [-2.46, 5.8, 35.29], [-5.12, 6.68, 35.28], [-2.39, 5.86, 33.11], [-4.2, 4.88, 33.13], [-3.35, 7.71, 32.95], [-3.33, 7.55, 30.9], [-4.24, 4.89, 31.08], [-2.41, 5.77, 30.99], [-5.12, 6.75, 31.23]], "relaxed_positions_A": [[-2.22, 4.45, 7.23], [-4.47, 4.46, 8.6], [-6.68, 6.5, 8.38], [-8.9, 4.46, 8.6], [-6.68, 2.4, 8.37], [-8.91, 6.68, 10.12], [-8.91, 2.23, 10.12], [-6.68, 2.23, 11.67], [-0.0, 4.46, 11.69], [-2.23, 2.22, 11.67], [-8.91, 0.0, 11.68], [-2.23, 4.46, 13.24], [-6.68, 4.46, 13.24], [-4.46, 4.46, 14.82], [-2.23, 2.23, 14.82], [0.0, 4.46, 14.82], [-6.68, 2.23, 14.82], [0.0, 6.68, 16.39], [0.0, 2.23, 16.39], [-6.68, 2.23, 17.97], [0.0, 4.46, 17.97], [-6.68, 6.68, 17.97], [-4.46, 4.46, 17.97], [-2.23, 4.46, 19.54], [-6.68, 4.46, 19.54], [-4.46, 4.46, 21.12], [-2.23, 2.23, 21.12], [0.0, 4.46, 21.12], [-2.23, 6.68, 21.12], [0.0, 6.68, 22.69], [0.0, 2.23, 22.69], [-2.23, 6.72, 24.27], [-0.01, 4.46, 24.24], [-2.24, 2.23, 24.26], [-8.9, 0.01, 24.28], [-2.22, 4.51, 25.79], [-6.72, 4.43, 25.77], [-0.01, 8.88, 27.39], [-6.85, 6.67, 27.4], [-0.01, 4.52, 27.41], [-6.69, 2.25, 27.49], [-0.13, 2.12, 28.83], [-6.68, 8.91, 7.23], [-0.01, 0.0, 8.6], [-2.23, 2.05, 8.38], [-4.44, 0.0, 8.6], [-2.23, 6.86, 8.37], [-4.46, 2.23, 10.12], [-4.45, 6.68, 10.12], [-2.23, 6.69, 11.67], [-4.46, 0.0, 11.69], [-6.68, 6.68, 11.67], [-4.45, 4.46, 11.68], [-6.68, 8.91, 13.24], [-2.23, 8.91, 13.24], [0.0, 0.0, 14.82], [-6.68, 6.68, 14.82], [-4.46, 0.0, 14.82], [-2.23, 6.68, 14.82], [-4.46, 2.23, 16.39], [-4.46, 6.68, 16.39], [-2.23, 6.68, 17.97], [-4.46, 8.91, 17.97], [-2.23, 2.23, 17.97], [0.0, 8.91, 17.97], [-6.68, 8.91, 19.54], [-2.23, 8.91, 19.54], [0.0, 0.0, 21.12], [-6.68, 6.68, 21.12], [-4.46, 0.0, 21.12], [-6.68, 2.23, 21.12], [-4.46, 2.23, 22.69], [-4.46, 6.68, 22.69], [-6.68, 2.2, 24.27], [-4.46, 8.91, 24.33], [-6.68, 6.7, 24.27], [-4.46, 4.46, 24.23], [-6.68, 0.02, 25.88], [-2.21, 0.02, 25.84], [-4.52, 4.34, 27.27], [-2.35, 2.3, 27.37], [-4.41, 0.2, 27.83], [-2.14, 6.71, 27.48], [-4.54, 6.48, 28.6], [-0.67, 2.21, 50.33], [-2.45, 1.31, 50.41], [-1.56, 3.99, 50.41], [-1.56, 3.99, 48.25], [-2.45, 1.32, 48.26], [-0.67, 2.2, 48.23], [-3.34, 3.1, 48.21], [-0.67, 2.21, 46.09], [-2.45, 1.31, 46.09], [-1.56, 3.99, 46.09], [-1.56, 3.99, 43.94], [-2.45, 1.32, 43.94], [-0.67, 2.21, 43.94], [-3.34, 3.1, 43.94], [-0.67, 2.21, 41.79], [-2.45, 1.32, 41.79], [-1.56, 3.99, 41.79], [-1.56, 3.99, 39.64], [-2.45, 1.32, 39.64], [-0.67, 2.21, 39.64], [-3.34, 3.1, 39.64], [-0.67, 2.21, 37.49], [-2.45, 1.32, 37.49], [-1.56, 3.99, 37.49], [-1.56, 4.0, 35.31], [-2.45, 1.32, 35.35], [-0.67, 2.2, 35.31], [-3.33, 3.1, 35.36], [-0.75, 2.17, 33.17], [-2.52, 1.31, 33.19], [-1.55, 3.98, 33.13], [-1.62, 3.95, 30.97], [-2.42, 1.35, 30.22], [-0.66, 2.19, 31.02], [-3.41, 2.97, 30.81], [-6.02, 3.99, 50.33], [-7.8, 3.09, 50.41], [-6.91, 5.77, 50.41], [-6.91, 5.77, 48.25], [-7.8, 3.1, 48.26], [-6.02, 3.99, 48.23], [-8.69, 4.88, 48.21], [-6.01, 3.99, 46.09], [-7.8, 3.1, 46.09], [-6.91, 5.77, 46.09], [-6.9, 5.77, 43.94], [-7.79, 3.1, 43.94], [-6.01, 3.99, 43.94], [-8.69, 4.88, 43.94], [-6.01, 3.99, 41.79], [-7.79, 3.1, 41.79], [-6.9, 5.77, 41.79], [-6.9, 5.77, 39.64], [-7.79, 3.1, 39.64], [-6.01, 3.99, 39.64], [-8.69, 4.88, 39.64], [-6.01, 3.99, 37.49], [-7.79, 3.1, 37.49], [-6.9, 5.77, 37.49], [-6.9, 5.77, 35.31], [-7.8, 3.1, 35.32], [-6.01, 3.99, 35.34], [-8.69, 4.87, 35.37], [-6.01, 3.98, 33.14], [-7.82, 3.08, 33.13], [-6.89, 5.72, 33.28], [-6.87, 5.75, 30.31], [-7.73, 3.01, 31.09], [-6.04, 4.02, 30.96], [-8.79, 4.82, 29.69], [-7.8, 7.55, 50.33], [-0.67, 6.66, 50.41], [-8.69, 0.43, 50.41], [-8.69, 0.42, 48.25], [-0.67, 6.66, 48.26], [-7.8, 7.55, 48.23], [-1.56, 8.44, 48.21], [-7.8, 7.55, 46.09], [-0.67, 6.66, 46.09], [-8.69, 0.42, 46.09], [-8.69, 0.42, 43.94], [-0.67, 6.66, 43.94], [-7.79, 7.55, 43.94], [-1.56, 8.44, 43.94], [-7.79, 7.55, 41.79], [-0.67, 6.66, 41.79], [-8.69, 0.42, 41.79], [-8.69, 0.42, 39.64], [-0.67, 6.66, 39.64], [-7.79, 7.55, 39.64], [-1.56, 8.44, 39.64], [-7.79, 7.55, 37.49], [-0.67, 6.66, 37.49], [-8.69, 0.42, 37.49], [-8.68, 0.41, 35.3], [-0.65, 6.67, 35.32], [-7.78, 7.56, 35.33], [-1.57, 8.45, 35.36], [-7.77, 7.42, 33.07], [-0.65, 6.69, 33.31], [-8.7, 0.38, 33.13], [-8.73, 0.34, 31.13], [-0.74, 6.64, 30.26], [-7.88, 7.44, 30.9], [-1.65, 8.51, 30.74], [-4.23, 0.42, 50.33], [-6.02, 8.44, 50.41], [-5.13, 2.21, 50.41], [-5.13, 2.2, 48.25], [-6.02, 8.44, 48.26], [-4.23, 0.42, 48.23], [-6.91, 1.31, 48.21], [-4.23, 0.42, 46.09], [-6.01, 8.44, 46.09], [-5.12, 2.21, 46.09], [-5.12, 2.21, 43.94], [-6.01, 8.44, 43.94], [-4.23, 0.42, 43.94], [-6.9, 1.32, 43.94], [-4.23, 0.42, 41.79], [-6.01, 8.44, 41.79], [-5.12, 2.21, 41.79], [-5.12, 2.21, 39.64], [-6.01, 8.44, 39.64], [-4.23, 0.42, 39.64], [-6.9, 1.32, 39.64], [-4.23, 0.42, 37.49], [-6.01, 8.44, 37.49], [-5.12, 2.21, 37.49], [-5.13, 2.22, 35.35], [-6.02, 8.44, 35.39], [-4.24, 0.42, 35.37], [-6.9, 1.31, 35.31], [-4.26, 0.49, 33.32], [-5.96, 8.5, 32.94], [-5.11, 2.2, 33.23], [-5.24, 2.31, 30.14], [-6.08, 8.39, 30.79], [-4.32, 0.32, 29.9], [-6.8, 1.26, 31.05], [-2.45, 5.77, 50.33], [-4.23, 4.88, 50.41], [-3.34, 7.55, 50.41], [-3.34, 7.55, 48.25], [-4.23, 4.88, 48.26], [-2.45, 5.77, 48.23], [-5.13, 6.66, 48.21], [-2.45, 5.77, 46.09], [-4.23, 4.88, 46.09], [-3.34, 7.55, 46.09], [-3.34, 7.55, 43.94], [-4.23, 4.88, 43.94], [-2.45, 5.77, 43.94], [-5.12, 6.66, 43.94], [-2.45, 5.77, 41.79], [-4.23, 4.88, 41.79], [-3.34, 7.55, 41.79], [-3.34, 7.55, 39.64], [-4.23, 4.88, 39.64], [-2.45, 5.77, 39.64], [-5.12, 6.66, 39.64], [-2.45, 5.77, 37.49], [-4.23, 4.88, 37.49], [-3.34, 7.55, 37.49], [-3.33, 7.55, 35.41], [-4.23, 4.88, 35.3], [-2.45, 5.79, 35.32], [-5.11, 6.67, 35.31], [-2.37, 5.86, 33.14], [-4.2, 4.88, 33.17], [-3.34, 7.71, 32.93], [-3.32, 7.53, 30.88], [-4.24, 4.89, 31.14], [-2.4, 5.75, 31.04], [-5.11, 6.73, 31.21]], "largest_force_eV_per_A": 0.026}, "notes_on_the_results": {"warnings": ["Alone, the slab of HfPdSn has states deep in its gap, as a face that isn't fully reconstructed does. Its bare levels, the dipole and the work may therefore be far from a real surface's, and so may the line-up where the crystals hardly bond.", "In the slab of Mg₃NF₃, the elements' potentials have shifted from the bulk's by amounts that differ by 0.48 eV, and their mean places its edges.", "The joined cell has rearranged, moving an atom of F in Mg₃NF₃ by 1.4 Å, and another search could end elsewhere."]}, "run_times": ["structure search with the learned potential PET-MAD and D3 (259 atoms): 512 s on 16 vCPUs (Intel Xeon).", "r²SCAN+rVV10 potentials and edges of a bulk crystal in our DFT code, 2 runs (3 to 7 atoms): 12 to 17 s each on 16 vCPUs (Intel Xeon).", "HSE06 band edges of a bulk crystal in our DFT code, 2 runs (3 to 7 atoms): 4 to 8 s each on 16 vCPUs (AMD EPYC, Intel Xeon).", "r²SCAN+rVV10 relaxation of a slab in our DFT code, 6 runs (84 to 259 atoms): 74 to 3,719 s each on 16 vCPUs (AMD EPYC, Intel Xeon).", "r²SCAN+rVV10 single point of a slab in our DFT code, 2 runs (259 atoms): 965 to 1,156 s each on 60 vCPUs (Intel Xeon).", "r²SCAN+rVV10 single point of a slab in our DFT code, 3 runs (84 to 175 atoms): 123 to 278 s each on 16 vCPUs (AMD EPYC, Intel Xeon).", "r²SCAN+rVV10 relaxation of a slab in our DFT code (259 atoms): 3,936 s on 16 vCPUs (Intel Xeon)."]}